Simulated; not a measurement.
{"subject": "Diffusion of Zn along the (10-13)[1-210] symmetric tilt boundary of Ru (hcp)", "series": ["Solutes and the host's own atoms diffusing along the (10-13)[1-210] symmetric tilt boundary of Ru (hcp), in which the moving element changes", "Diffusion of Zn along grain boundaries of Ru (hcp), in which the boundary changes", "Diffusion of Zn along the (10-13)[1-210] symmetric tilt boundary of metals, in which the host changes"], "method": "Plane-wave PAW r²SCAN, at a cutoff of 450 eV, with no spin–orbit coupling, zero-point energy, tunnelling or entropy. The periodic cell has 132 sites and one defect, 8.1 Å from its images. Its size is fixed, as are the atoms at its second boundary, 13.5 Å away. The perfect crystal's cell has 96 sites, and meshes that are about as dense. A learned potential proposed the defect's forms and the hops between them, some of several atoms at once, within about 4.5 Å of the boundary. An optimiser of ours then relaxed on r²SCAN's forces the forms that might be lowest, and the forms and saddles of the lowest routes, aiming at 0.03 eV/Å, on 6 k-points and with a Gaussian smearing of 0.25 eV. Those runs had no spin. It passed by those of the host's hops that the potential, corrected by the case's DFT results, put about 0.3 eV or more under their route's top. Hops in which atoms pass from site to site in a ring round the cell were left out. Each relaxed hop was traced from end to end, in steps that move no atom by more than about 1 Å, so a short one may have no points but its ends and its top. No frequencies were calculated. Each energy is a single point on 30 k-points, with a search for lower electronic states, extrapolated from a smearing of 0.15 eV. There the program solves a few k-points and interpolates to the rest, and the search's trials take a coarser mesh. The other methods are such single points on r²SCAN's deciding structures, on 30 k-points, scaled to their own volume of Ru: PBEsol (360 eV, lengths × 0.9954) and RPBE (360 eV, lengths × 1.0116). Lengths, charges and moments are r²SCAN's. A route is a chain of hops that carries Zn on without end, at least partly along the named direction, and its migration barrier is its highest point over that defect's lowest form. A guest and its vacancy or extra atom travel together, within about half the cell's width, so routes on which they part are left out. Each activation energy counts from the lowest state in its own cell, so where the boundary binds the mover it can have a higher one than the crystal and still carry more. An activation energy adds the cost of forming that defect from the lowest state of Zn in the same cell, with the host's atoms taken from or given to the perfect crystal.", "known_errors": "In random cases without a gap, a second search, twice as hard and on another potential, changed the easiest direction's value by 0.03 eV on average (2% of the mean value), and by over 0.1 eV in 4 of 32, and the other direction's by 0.02 eV on average (1% of the mean value), and by over 0.1 eV in 3 of 32. In tests, mostly of metals' grain boundaries, a new search in a cell of about twice the area changed the easiest direction's value by 0.15 eV on average (8% of the mean value), and by over 0.1 eV in 7 of 12, and the other direction's by 0.13 eV on average (6% of the mean value), and by over 0.1 eV in 3 of 11. One ordered boundary or interface at 0 K isn't a real one, which is more disordered and has many routes.", "lab_check": "This sort missed its lab check, of activation energies in metals. Differences between guests in one metal were off by 0.41 eV, or 148% of their measured size. Differences between metals' self-diffusion were off by 0.50 eV, or 54% of their measured size. Most guests' measurements are of the triple product, which includes segregation, and were compared with the route's top over the guest in the perfect crystal. The median of three of our higher-energy boundaries stood for a polycrystal. Each was taken in its easiest direction, though a real polycrystal needs the harder ones too.", "clean_boundary": {"method": "r²SCAN", "crystal": "hcp", "disorientation_deg": 62.47, "energy_J_m2": 0.772, "excess_volume_A": 0.11, "work_of_separation_J_m2": 5.85, "roomiest_hole_radius_A": 2.06, "roomiest_hole_radius_in_the_bulk_A": 1.89, "repeat_in_coincidence_cells": 1, "found_by": "A search of 1,768 trials on interatomic potentials, ranked by the learned PET-MAD, varied the grains' slide, the boundary's number of atoms and its repeat, at the crystal's composition. r²SCAN relaxed the lowest candidates, and this is the lowest of those that ended soundly, or the simplest that ties with it."}, "in_the_perfect_crystal": [{"defect": "Zn on a site", "searched": {"PET-MAD": {"starts": 5, "forms": 1}, "r²SCAN": {"forms": 1}}, "forms": [{"form": "A", "Zn": {"neighbours_A": {"Ru": [2.67, 2.67, 2.67, 2.67, 2.67, 2.67, 2.72, 2.72, 2.72, 2.72, 2.72, 2.73]}, "next_atom_beyond_those_A": 3.78, "Voronoi_volume_A3": 13.8, "from_the_nearest_Ru_site_A": 0.0, "Bader_charge_e": 0.32}, "over_the_lowest_form_eV": {"r²SCAN": 0.0}}], "lowest_form_over_the_lowest_state_of_Zn_here_eV": {"r²SCAN": 0.0, "PBEsol": 0.0, "RPBE": 0.0}}, {"defect": "Zn in place of Ru, with one Ru vacancy", "searched": {"PET-MAD": {"starts": 40, "forms": 10, "paths": 32}, "r²SCAN": {"forms": 8, "paths": 2, "further_tops_looked_at": 4}}, "forms": [{"form": "A", "Zn": {"neighbours_A": {"Ru": [2.63, 2.63, 2.67, 2.67, 2.69, 2.71, 2.71, 2.71, 2.71, 2.75, 2.75]}, "next_atom_beyond_those_A": 3.73, "Voronoi_volume_A3": 15.0, "from_the_nearest_Ru_site_A": 0.06, "Bader_charge_e": 0.3}, "emptiest_Ru_site_before_it_was_emptied": {"neighbours_A": {"Ru": [2.64, 2.64, 2.64, 2.64, 2.64, 2.64, 2.7, 2.7, 2.7, 2.7, 2.7, 2.7]}, "next_atom_beyond_those_A": 3.78, "Voronoi_volume_A3": 13.5}, "nearest_atom_to_that_site_now_A": 2.58, "Zn_to_that_A": 2.58, "over_the_lowest_form_eV": {"r²SCAN": 0.0}}, {"form": "B", "Zn": {"neighbours_A": {"Ru": [2.65, 2.65, 2.65, 2.65, 2.68, 2.68, 2.69, 2.71, 2.74, 2.75, 2.8]}, "next_atom_beyond_those_A": 3.72, "Voronoi_volume_A3": 15.0, "from_the_nearest_Ru_site_A": 0.05, "Bader_charge_e": 0.29}, "emptiest_Ru_site_before_it_was_emptied": {"neighbours_A": {"Ru": [2.64, 2.64, 2.64, 2.64, 2.64, 2.64, 2.7, 2.7, 2.7, 2.7, 2.7, 2.7]}, "next_atom_beyond_those_A": 3.78, "Voronoi_volume_A3": 13.5}, "nearest_atom_to_that_site_now_A": 2.61, "Zn_to_that_A": 2.65, "over_the_lowest_form_eV": {"r²SCAN": 0.06}}], "lowest_form_over_the_lowest_state_of_Zn_here_eV": {"r²SCAN": 2.55, "PBEsol": 2.76, "RPBE": 2.38}, "main_hops": [{"hop": 1, "between_forms": ["A", "A"], "atoms_that_move_A": [["Zn", 2.51]], "Zn_at_the_top": {"neighbours_A": {"Ru": [2.44, 2.44, 2.44, 2.44]}, "next_atom_beyond_those_A": 2.98, "Voronoi_volume_A3": 17.3, "Bader_charge_e": 0.37}, "top_over_its_two_ends_eV": {"r²SCAN": [0.93, 0.93]}, "top_over_the_lowest_form_eV": {"r²SCAN": 0.93}}, {"hop": 2, "between_forms": ["A", "B"], "atoms_that_move_A": [["Ru", 2.63]], "Ru_at_the_top": {"neighbours_A": {"Ru": [2.43, 2.43, 2.46], "Zn": [2.5]}, "next_atom_beyond_those_A": 2.95, "Voronoi_volume_A3": 17.3, "Bader_charge_e": 0.01}, "top_over_its_two_ends_eV": {"r²SCAN": [2.16, 2.1]}, "top_over_the_lowest_form_eV": {"r²SCAN": 2.16}}], "lowest_route_in_any_direction": {"hops_in_a_repeat": 6, "repeat_A": 4.26, "highest_hop": 2, "migration_barrier_eV": {"r²SCAN": 2.16, "PBEsol": 2.23, "RPBE": 2.02}}}, {"defect": "Zn as an interstitial, or on a site beside an interstitial Ru atom", "not_calculated": "The learned potential put this defect's forms, and any routes that it found, over 1 eV above another's."}], "at_the_boundary": [{"defect": "Zn on a site", "searched": {"PET-MAD": {"starts": 24, "forms": 8}, "r²SCAN": {"forms": 3}}, "forms": [{"form": "A", "Zn": {"height_A": 1.23, "neighbours_A": {"Ru": [2.52, 2.6, 2.64, 2.65, 2.67, 2.68, 2.74, 2.75, 2.75, 2.75, 2.76]}, "next_atom_beyond_those_A": 3.67, "Voronoi_volume_A3": 14.3, "from_the_nearest_Ru_site_A": 0.07, "Bader_charge_e": 0.28}, "over_the_lowest_form_eV": {"r²SCAN": 0.0}}], "lowest_form_over_the_lowest_state_of_Zn_here_eV": {"r²SCAN": 0.0, "PBEsol": 0.0, "RPBE": 0.0}}, {"defect": "Zn in place of Ru, with one Ru vacancy", "searched": {"PET-MAD": {"starts": 174, "forms": 148, "paths": 334}, "r²SCAN": {"forms": 25, "paths": 22, "further_tops_looked_at": 27}}, "forms": [{"form": "A", "Zn": {"height_A": 1.0, "neighbours_A": {"Ru": [2.66, 2.67, 2.67, 2.72, 2.72, 2.75, 2.75, 2.78, 2.78, 2.8]}, "next_atom_beyond_those_A": 3.54, "Voronoi_volume_A3": 17.0, "from_the_nearest_Ru_site_A": 0.27, "Bader_charge_e": 0.32}, "emptiest_Ru_site_before_it_was_emptied": {"height_A": 1.26, "neighbours_A": {"Ru": [2.51, 2.6, 2.6, 2.6, 2.65, 2.65, 2.7, 2.7, 2.7, 2.7, 2.78]}, "next_atom_beyond_those_A": 3.69, "Voronoi_volume_A3": 13.8}, "nearest_atom_to_that_site_now_A": 2.25, "Zn_to_that_A": 2.25, "over_the_lowest_form_eV": {"r²SCAN": 0.0}}, {"form": "B", "Zn": {"height_A": 1.22, "neighbours_A": {"Ru": [2.49, 2.59, 2.63, 2.66, 2.67, 2.68, 2.71, 2.72, 2.75, 2.86]}, "next_atom_beyond_those_A": 3.56, "Voronoi_volume_A3": 15.4, "from_the_nearest_Ru_site_A": 0.08, "Bader_charge_e": 0.3}, "emptiest_Ru_site_before_it_was_emptied": {"height_A": 1.26, "neighbours_A": {"Ru": [2.51, 2.6, 2.6, 2.6, 2.65, 2.65, 2.7, 2.7, 2.7, 2.7, 2.78]}, "next_atom_beyond_those_A": 3.69, "Voronoi_volume_A3": 13.8}, "nearest_atom_to_that_site_now_A": 2.39, "Zn_to_that_A": 2.66, "over_the_lowest_form_eV": {"r²SCAN": 0.12}}, {"form": "C", "Zn": {"height_A": 1.23, "neighbours_A": {"Ru": [2.5, 2.59, 2.64, 2.65, 2.66, 2.67, 2.73, 2.74, 2.75, 2.76, 2.76]}, "next_atom_beyond_those_A": 3.61, "Voronoi_volume_A3": 14.1, "from_the_nearest_Ru_site_A": 0.07, "Bader_charge_e": 0.27}, "emptiest_Ru_site_before_it_was_emptied": {"height_A": 1.26, "neighbours_A": {"Ru": [2.51, 2.6, 2.6, 2.6, 2.65, 2.65, 2.7, 2.7, 2.7, 2.7, 2.78]}, "next_atom_beyond_those_A": 3.69, "Voronoi_volume_A3": 13.8}, "nearest_atom_to_that_site_now_A": 2.37, "Zn_to_that_A": 3.69, "over_the_lowest_form_eV": {"r²SCAN": 0.18}}, {"form": "D", "Zn": {"height_A": 2.24, "neighbours_A": {"Ru": [2.67, 2.67, 2.72, 2.72, 2.72, 2.73, 2.73, 2.73, 2.77, 2.84, 2.84]}, "next_atom_beyond_those_A": 3.66, "Voronoi_volume_A3": 16.0, "from_the_nearest_Ru_site_A": 0.16, "Bader_charge_e": 0.29}, "emptiest_Ru_site_before_it_was_emptied": {"height_A": 1.33, "neighbours_A": {"Ru": [2.6, 2.64, 2.64, 2.65, 2.65, 2.66, 2.7, 2.7, 2.71, 2.71, 2.78, 2.78]}, "next_atom_beyond_those_A": 3.75, "Voronoi_volume_A3": 13.7}, "nearest_atom_to_that_site_now_A": 2.44, "Zn_to_that_A": 2.44, "over_the_lowest_form_eV": {"r²SCAN": 1.02}}, {"form": "E", "Zn": {"height_A": 1.33, "neighbours_A": {"Ru": [2.66, 2.66, 2.66, 2.73, 2.73, 2.75, 2.75, 2.79, 2.79, 2.83, 2.83]}, "next_atom_beyond_those_A": 3.71, "Voronoi_volume_A3": 16.0, "from_the_nearest_Ru_site_A": 0.06, "Bader_charge_e": 0.31}, "emptiest_Ru_site_before_it_was_emptied": {"height_A": 2.32, "neighbours_A": {"Ru": [2.6, 2.65, 2.65, 2.67, 2.67, 2.69, 2.7, 2.7, 2.73, 2.73, 2.73, 2.73]}, "next_atom_beyond_those_A": 3.75, "Voronoi_volume_A3": 13.7}, "nearest_atom_to_that_site_now_A": 2.54, "Zn_to_that_A": 2.54, "over_the_lowest_form_eV": {"r²SCAN": 1.04}}, {"form": "F", "Zn": {"height_A": 1.32, "neighbours_A": {"Ru": [2.63, 2.65, 2.66, 2.67, 2.71, 2.71, 2.74, 2.79, 2.8, 2.81, 2.82]}, "next_atom_beyond_those_A": 3.68, "Voronoi_volume_A3": 15.6, "from_the_nearest_Ru_site_A": 0.08, "Bader_charge_e": 0.32}, "emptiest_Ru_site_before_it_was_emptied": {"height_A": 1.33, "neighbours_A": {"Ru": [2.6, 2.64, 2.64, 2.65, 2.65, 2.66, 2.7, 2.7, 2.71, 2.71, 2.78, 2.78]}, "next_atom_beyond_those_A": 3.75, "Voronoi_volume_A3": 13.7}, "nearest_atom_to_that_site_now_A": 2.56, "Zn_to_that_A": 2.63, "over_the_lowest_form_eV": {"r²SCAN": 1.35}}, {"form": "G", "Zn": {"height_A": 1.33, "neighbours_A": {"Ru": [2.67, 2.67, 2.68, 2.69, 2.69, 2.7, 2.73, 2.73, 2.73, 2.73, 2.74, 2.74]}, "next_atom_beyond_those_A": 3.78, "Voronoi_volume_A3": 14.0, "from_the_nearest_Ru_site_A": 0.04, "Bader_charge_e": 0.31}, "emptiest_Ru_site_before_it_was_emptied": {"height_A": 0.0, "neighbours_A": {"Ru": [2.7, 2.7, 2.71, 2.71, 2.71, 2.71, 2.73, 2.73, 2.73, 2.73, 2.78, 2.78]}, "next_atom_beyond_those_A": 3.77, "Voronoi_volume_A3": 14.6}, "nearest_atom_to_that_site_now_A": 2.67, "Zn_to_that_A": 4.7, "over_the_lowest_form_eV": {"r²SCAN": 1.38}}], "lowest_form_over_the_lowest_state_of_Zn_here_eV": {"r²SCAN": 1.79, "PBEsol": 1.97, "RPBE": 1.64}, "main_hops": [{"hop": 1, "between_forms": ["B", "B"], "atoms_that_move_A": [["Zn", 2.62]], "Zn_at_the_top": {"height_A": 1.03, "neighbours_A": {"Ru": [2.39, 2.49, 2.58, 2.62, 2.64, 2.82, 2.84, 3.0, 3.03]}, "next_atom_beyond_those_A": 3.47, "Voronoi_volume_A3": 16.8, "Bader_charge_e": 0.33}, "top_over_its_two_ends_eV": {"r²SCAN": [0.31, 0.31]}, "top_over_the_lowest_form_eV": {"r²SCAN": 0.43}}, {"hop": 2, "between_forms": ["B", "C"], "atoms_that_move_A": [["Ru", 2.24]], "Ru_at_the_top": {"height_A": 0.02, "neighbours_A": {"Ru": [2.43, 2.55, 2.59, 2.8, 2.87, 3.1], "Zn": [3.04]}, "next_atom_beyond_those_A": 3.13, "Voronoi_volume_A3": 18.0, "Bader_charge_e": 0.13, "moment_muB": 1.09}, "top_over_its_two_ends_eV": {"r²SCAN": [1.16, 1.09]}, "top_over_the_lowest_form_eV": {"r²SCAN": 1.27}}, {"hop": 3, "between_forms": ["A", "C"], "atoms_that_move_A": [["Ru", 2.71]], "Ru_at_the_top": {"height_A": 1.01, "neighbours_A": {"Ru": [2.42, 2.51, 2.59, 2.7, 2.7, 2.89, 2.97], "Zn": [2.48]}, "next_atom_beyond_those_A": 3.2, "Voronoi_volume_A3": 16.4, "Bader_charge_e": -0.03}, "top_over_its_two_ends_eV": {"r²SCAN": [1.28, 1.1]}, "top_over_the_lowest_form_eV": {"r²SCAN": 1.28}}, {"hop": 4, "between_forms": ["D", "E"], "atoms_that_move_A": [["Zn", 2.38]], "Zn_at_the_top": {"height_A": 1.72, "neighbours_A": {"Ru": [2.51, 2.51, 2.51, 2.51]}, "next_atom_beyond_those_A": 2.99, "Voronoi_volume_A3": 18.0, "Bader_charge_e": 0.36}, "top_over_its_two_ends_eV": {"r²SCAN": [0.6, 0.58]}, "top_over_the_lowest_form_eV": {"r²SCAN": 1.62}}, {"hop": 5, "between_forms": ["one that isn't listed", "one that isn't listed"], "atoms_that_move_A": [["Ru", 2.61]], "Ru_at_the_top": {"height_A": 0.64, "neighbours_A": {"Ru": [2.32, 2.41, 2.54, 2.56, 2.84, 2.86, 2.97]}, "next_atom_beyond_those_A": 3.32, "Voronoi_volume_A3": 17.3, "Bader_charge_e": 0.03, "moment_muB": 0.5}, "top_over_the_lowest_form_eV": {"r²SCAN": 3.02}}, {"hop": 6, "between_forms": ["one that isn't listed", "one that isn't listed"], "atoms_that_move_A": [["Ru", 2.68]], "Ru_at_the_top": {"height_A": 0.67, "neighbours_A": {"Ru": [2.33, 2.4, 2.52, 2.6, 2.84, 2.84, 2.92]}, "next_atom_beyond_those_A": 3.31, "Voronoi_volume_A3": 17.1, "Bader_charge_e": 0.04, "moment_muB": 0.53}, "top_over_the_lowest_form_eV": {"r²SCAN": 3.02}}, {"hop": 7, "between_forms": ["F", "one that isn't listed"], "atoms_that_move_A": [["Ru", 2.58]], "Ru_at_the_top": {"height_A": 0.65, "neighbours_A": {"Ru": [2.45, 2.45, 2.46, 2.58, 2.83, 2.93, 2.95, 3.02]}, "next_atom_beyond_those_A": 3.2, "Voronoi_volume_A3": 17.3, "Bader_charge_e": 0.07, "moment_muB": 0.56}, "top_over_the_lowest_form_eV": {"r²SCAN": 3.04}}, {"hop": 8, "between_forms": ["F", "G"], "atoms_that_move_A": [["Ru", 2.67]], "Ru_at_the_top": {"height_A": 0.64, "neighbours_A": {"Ru": [2.43, 2.45, 2.48, 2.69, 2.75, 2.83, 2.86, 2.94]}, "next_atom_beyond_those_A": 3.44, "Voronoi_volume_A3": 17.6, "Bader_charge_e": 0.08}, "top_over_its_two_ends_eV": {"r²SCAN": [1.71, 1.68]}, "top_over_the_lowest_form_eV": {"r²SCAN": 3.06}}], "lowest_route_along_[1-210]": {"hops_in_a_repeat": 5, "repeat_A": {"[1-210]": 2.7, "[30-3-2]": 0.0}, "highest_hop": 3, "migration_barrier_eV": {"r²SCAN": 1.28, "PBEsol": 1.33, "RPBE": 1.24}}, "lowest_route_along_[30-3-2]": {"hops_in_a_repeat": 23, "repeat_A": {"[1-210]": 1.35, "[30-3-2]": 8.22}, "highest_hop": 8, "migration_barrier_eV": {"r²SCAN": 3.06, "PBEsol": 3.21, "RPBE": 2.85}}}, {"defect": "Zn as an interstitial, or on a site beside an interstitial Ru atom", "not_calculated": "The learned potential put this defect's forms, and any routes that it found, over 1 eV above another's."}], "result": {"in the perfect crystal": {"carried_in_r²SCAN_by": "Zn in place of Ru, with one Ru vacancy", "activation_energy_eV": {"r²SCAN": 4.71, "PBEsol": 4.98, "RPBE": 4.4}}, "along [1-210]": {"carried_in_r²SCAN_by": "Zn in place of Ru, with one Ru vacancy", "activation_energy_eV": {"r²SCAN": 3.07, "PBEsol": 3.3, "RPBE": 2.88}}, "along [30-3-2]": {"carried_in_r²SCAN_by": "Zn in place of Ru, with one Ru vacancy", "activation_energy_eV": {"r²SCAN": 4.84, "PBEsol": 5.18, "RPBE": 4.48}}, "easiest_top_over_the_lowest_state_in_the_perfect_crystal_eV": {"r²SCAN": 2.42, "PBEsol": 2.62, "RPBE": 2.28}, "easiest_direction_less_the_perfect_crystal_eV": {"r²SCAN": -1.64, "PBEsol": -1.69, "RPBE": -1.52}, "with_the_segregation_energy_counted": {"about": "That difference plus the segregation energy is the change in the activation energy of the flux of Zn, while it's dilute and in equilibrium with the perfect crystal. A strongly bound one soon fills its sites, and then gains less.", "easiest_direction_less_the_perfect_crystal_eV": {"r²SCAN": -2.29, "PBEsol": -2.36, "RPBE": -2.12}, "agreement": "The methods agree on the sign. In r²SCAN, PBEsol and RPBE that flux has a lower activation energy along the boundary. They span 0.24 eV, or 10% of the largest."}, "log10_rates": {"about": "The common logarithm of (kT/h) exp(−E/kT), per second, with that activation energy as E. The prefactor is assumed, and entropies and correlation are left out, so it may be off by a few powers of ten.", "at_100_C": {"easiest direction": {"r²SCAN": -28.6, "PBEsol": -31.7, "RPBE": -26.0, "spread": 5.7}, "perfect crystal": {"r²SCAN": -50.7, "PBEsol": -54.4, "RPBE": -46.5, "spread": 7.9}}, "at_400_C": {"easiest direction": {"r²SCAN": -9.8, "PBEsol": -11.6, "RPBE": -8.4, "spread": 3.2}, "perfect crystal": {"r²SCAN": -22.1, "PBEsol": -24.1, "RPBE": -19.8, "spread": 4.3}}}}, "structures": {"of": "Zn in place of Ru, with one Ru vacancy, at the boundary, relaxed in r²SCAN", "cell_A": [[8.1123, 0.0, 0.0], [4.0562, 8.2173, 0.0], [0.0, 0.0, 26.9493]], "boundary_at_z_A": 13.47, "symbols": "Ru Ru Ru Ru Ru Ru Ru Ru Ru Ru Ru Ru Ru Ru Ru Ru Ru Ru Ru Ru Ru Ru Ru Ru Ru Ru Ru Ru Ru Ru Ru Ru Ru Ru Ru Ru Ru Ru Ru Ru Ru Ru Ru Ru Ru Ru Ru Ru Ru Ru Ru Ru Ru Ru Ru Ru Ru Ru Ru Ru Ru Ru Ru Ru Ru Ru Ru Ru Ru Ru Ru Ru Ru Ru Ru Ru Ru Ru Ru Ru Ru Ru Ru Ru Ru Ru Ru Ru Ru Ru Ru Ru Ru Ru Ru Ru Ru Ru Ru Ru Ru Ru Ru Ru Ru Ru Ru Ru Ru Ru Ru Ru Ru Ru Ru Ru Ru Ru Ru Ru Ru Ru Ru Ru Ru Ru Ru Ru Ru Ru Zn", "lowest_form_A": [[2.03, 3.55, 0.0], [-0.68, 7.32, 0.0], [2.03, 1.07, 1.26], [0.68, 5.48, 1.33], [0.68, 5.48, 25.62], [2.03, 1.07, 25.69], [4.73, 3.55, 0.0], [2.03, 7.32, 0.0], [4.73, 1.07, 1.26], [3.38, 5.48, 1.33], [3.38, 5.48, 25.62], [4.73, 1.07, 25.69], [7.44, 3.55, 0.0], [4.73, 7.32, 0.0], [7.44, 1.07, 1.26], [6.08, 5.48, 1.33], [6.08, 5.48, 25.62], [7.44, 1.07, 25.69], [0.68, 3.08, 2.33], [-0.68, 7.54, 2.62], [-0.68, 5.1, 3.58], [2.03, 1.34, 3.85], [0.67, 7.1, 4.83], [0.68, 3.34, 5.0], [0.68, 0.89, 6.05], [-0.68, 5.33, 6.24], [2.03, 2.9, 7.26], [0.67, 7.33, 7.46], [0.67, 4.89, 8.49], [0.68, 1.12, 8.67], [-0.68, 6.91, 9.69], [2.02, 3.14, 9.91], [2.03, 0.68, 10.86], [0.69, 5.13, 11.17], [0.68, 2.72, 12.16], [-0.68, 4.62, 13.49], [2.0, 0.92, 13.5], [0.68, 2.73, 14.8], [0.68, 5.14, 15.79], [2.04, 0.66, 16.08], [2.02, 3.13, 17.04], [-0.68, 6.92, 17.22], [0.68, 1.12, 18.28], [0.67, 4.88, 18.46], [0.67, 7.33, 19.48], [2.03, 2.9, 19.69], [-0.68, 5.33, 20.71], [0.68, 0.89, 20.9], [0.68, 3.34, 21.94], [0.68, 7.1, 22.12], [2.03, 1.34, 23.1], [-0.68, 5.1, 23.37], [-0.68, 7.54, 24.32], [0.68, 3.08, 24.62], [3.38, 3.08, 2.33], [2.03, 7.54, 2.62], [2.03, 5.1, 3.58], [4.73, 1.34, 3.85], [3.38, 7.1, 4.83], [3.38, 3.33, 5.02], [3.38, 0.89, 6.05], [2.03, 5.33, 6.24], [4.73, 2.9, 7.26], [3.38, 7.32, 7.46], [3.38, 4.88, 8.49], [3.38, 1.12, 8.68], [2.02, 6.88, 9.65], [4.74, 3.14, 9.91], [4.73, 0.68, 10.86], [3.38, 5.13, 11.16], [3.38, 2.7, 12.16], [2.07, 7.14, 12.24], [2.02, 4.68, 13.49], [4.75, 0.92, 13.49], [2.06, 7.14, 14.72], [3.38, 2.71, 14.79], [3.38, 5.12, 15.8], [4.72, 0.66, 16.08], [4.74, 3.13, 17.04], [2.02, 6.88, 17.3], [3.38, 1.12, 18.27], [3.38, 4.88, 18.46], [3.38, 7.32, 19.48], [4.73, 2.9, 19.69], [2.03, 5.34, 20.71], [3.38, 0.89, 20.9], [3.38, 3.33, 21.93], [3.38, 7.1, 22.12], [4.73, 1.34, 23.1], [2.03, 5.1, 23.37], [2.03, 7.54, 24.33], [3.38, 3.08, 24.62], [6.08, 3.08, 2.33], [4.73, 7.54, 2.62], [4.73, 5.1, 3.58], [7.44, 1.34, 3.85], [6.08, 7.1, 4.83], [6.08, 3.34, 5.0], [6.08, 0.89, 6.05], [4.73, 5.33, 6.24], [7.44, 2.89, 7.25], [6.09, 7.33, 7.46], [6.09, 4.89, 8.49], [6.08, 1.12, 8.67], [4.74, 6.88, 9.65], [7.44, 3.13, 9.93], [7.44, 0.69, 10.86], [6.08, 5.13, 11.17], [6.07, 2.72, 12.16], [4.7, 7.14, 12.24], [4.74, 4.68, 13.49], [7.44, 0.91, 13.48], [4.7, 7.14, 14.72], [6.08, 2.73, 14.8], [6.09, 5.14, 15.79], [7.44, 0.69, 16.09], [7.44, 3.12, 17.04], [4.74, 6.88, 17.3], [6.08, 1.12, 18.28], [6.09, 4.88, 18.46], [6.09, 7.33, 19.48], [7.44, 2.89, 19.7], [4.73, 5.34, 20.71], [6.08, 0.89, 20.9], [6.08, 3.34, 21.94], [6.08, 7.1, 22.12], [7.44, 1.34, 23.1], [4.73, 5.1, 23.37], [4.73, 7.54, 24.33], [6.08, 3.08, 24.62], [-0.68, 7.08, 12.48]], "top_of_the_easiest_route_A": [[2.03, 3.55, 0.0], [-0.68, 7.32, 0.0], [2.03, 1.07, 1.26], [0.68, 5.48, 1.33], [0.68, 5.48, 25.62], [2.03, 1.07, 25.69], [4.73, 3.55, 0.0], [2.03, 7.32, 0.0], [4.73, 1.07, 1.26], [3.38, 5.48, 1.33], [3.38, 5.48, 25.62], [4.73, 1.07, 25.69], [7.44, 3.55, 0.0], [4.73, 7.32, 0.0], [7.44, 1.07, 1.26], [6.08, 5.48, 1.33], [6.08, 5.48, 25.62], [7.44, 1.07, 25.69], [0.67, 3.08, 2.33], [-0.68, 7.54, 2.62], [-0.68, 5.1, 3.58], [2.02, 1.35, 3.85], [0.67, 7.11, 4.84], [0.67, 3.34, 5.01], [0.66, 0.89, 6.06], [-0.68, 5.34, 6.24], [2.02, 2.91, 7.26], [0.67, 7.33, 7.46], [0.67, 4.9, 8.5], [0.66, 1.13, 8.68], [-0.69, 6.92, 9.66], [2.0, 3.15, 9.91], [2.01, 0.7, 10.86], [0.68, 5.12, 11.16], [0.67, 2.71, 12.18], [-0.67, 4.64, 13.5], [2.03, 0.9, 13.49], [0.7, 2.69, 14.81], [0.72, 5.01, 15.89], [2.07, 0.62, 16.06], [2.05, 3.08, 17.05], [-0.63, 6.9, 17.21], [0.69, 1.11, 18.26], [0.69, 4.86, 18.48], [0.69, 7.32, 19.47], [2.04, 2.89, 19.7], [-0.67, 5.33, 20.71], [0.68, 0.88, 20.88], [0.68, 3.34, 21.94], [0.68, 7.1, 22.12], [2.04, 1.34, 23.1], [-0.67, 5.1, 23.37], [-0.67, 7.54, 24.32], [0.68, 3.08, 24.62], [3.38, 3.08, 2.33], [2.03, 7.54, 2.63], [2.02, 5.1, 3.58], [4.73, 1.35, 3.85], [3.37, 7.11, 4.84], [3.37, 3.33, 5.03], [3.37, 0.9, 6.05], [2.02, 5.34, 6.24], [4.72, 2.91, 7.26], [3.36, 7.33, 7.48], [3.36, 4.89, 8.5], [3.37, 1.12, 8.69], [2.01, 6.9, 9.74], [4.73, 3.14, 9.91], [4.72, 0.7, 10.86], [3.36, 5.14, 11.19], [3.38, 2.72, 12.16], [2.04, 7.12, 12.4], [1.99, 4.68, 13.48], [4.76, 0.99, 13.49], [0.34, 6.94, 14.48], [3.38, 2.73, 14.8], [3.41, 5.13, 15.8], [4.74, 0.71, 16.11], [4.74, 3.18, 17.04], [2.02, 6.92, 17.2], [3.4, 1.12, 18.27], [3.38, 4.88, 18.47], [3.38, 7.32, 19.47], [4.74, 2.91, 19.69], [2.04, 5.33, 20.71], [3.39, 0.88, 20.89], [3.39, 3.33, 21.93], [3.39, 7.1, 22.12], [4.74, 1.34, 23.1], [2.03, 5.1, 23.37], [2.03, 7.54, 24.32], [3.38, 3.08, 24.62], [6.08, 3.08, 2.33], [4.73, 7.54, 2.62], [4.72, 5.11, 3.58], [7.43, 1.34, 3.85], [6.08, 7.11, 4.83], [6.08, 3.34, 5.01], [6.08, 0.9, 6.06], [4.72, 5.34, 6.24], [7.43, 2.9, 7.26], [6.07, 7.33, 7.46], [6.08, 4.89, 8.49], [6.07, 1.13, 8.68], [4.72, 6.9, 9.66], [7.43, 3.14, 9.92], [7.41, 0.69, 10.88], [6.05, 5.12, 11.15], [6.09, 2.74, 12.14], [4.66, 7.15, 12.24], [4.73, 4.7, 13.5], [7.45, 0.93, 13.49], [4.65, 7.17, 14.73], [6.1, 2.74, 14.79], [6.11, 5.17, 15.77], [7.41, 0.66, 16.08], [7.46, 3.12, 17.05], [4.74, 6.89, 17.29], [6.09, 1.12, 18.27], [6.1, 4.89, 18.46], [6.11, 7.32, 19.47], [7.45, 2.89, 19.7], [4.74, 5.34, 20.71], [6.09, 0.88, 20.89], [6.09, 3.33, 21.93], [6.09, 7.1, 22.11], [7.44, 1.34, 23.1], [4.74, 5.1, 23.37], [4.74, 7.54, 24.32], [6.08, 3.08, 24.62], [-0.76, 7.1, 12.27]]}, "run_times": ["search for forms and paths on the learned potential PET-MAD, 17 runs (95 to 132 atoms): 2 to 3,648 s each on 8 vCPUs (AMD EPYC, Intel Xeon).", "search for forms and paths on the learned potential PET-MAD, 2 runs (131 to 133 atoms): 1,225 to 7,509 s each on 16 vCPUs (AMD EPYC).", "force constants on the learned potential PET-MAD, from which DFT's optimiser starts, 18 runs (131 to 132 atoms): 34 to 193 s each on 8 vCPUs (AMD EPYC, Intel Xeon).", "r²SCAN relaxations of forms, paths and saddles in the DFT code, 22 runs (131 to 132 atoms): 15 to 160 s each on one H100.", "r²SCAN single point, with a search for lower electronic states, in the DFT code, 16 runs (131 to 132 atoms): 47 to 95 s each on one H100.", "PBEsol stresses of the perfect crystal, for its lattice, in the DFT code (2 atoms): 13 s on 16 vCPUs (AMD EPYC).", "PBEsol single point, with a search for lower electronic states, in the DFT code, 6 runs (131 to 132 atoms): 22 to 29 s each on one H100.", "RPBE stresses of the perfect crystal, for its lattice, in the DFT code (2 atoms): 13 s on 16 vCPUs (AMD EPYC).", "RPBE single point, with a search for lower electronic states, in the DFT code, 6 runs (131 to 132 atoms): 26 to 37 s each on one H100.", "r²SCAN single point, with a search for lower electronic states, in the DFT code (132 atoms): 51 s on one H200.", "PBEsol single point, with a search for lower electronic states, in the DFT code (132 atoms): 24 s on one H200.", "RPBE single point, with a search for lower electronic states, in the DFT code (132 atoms): 26 s on one H200.", "r²SCAN relaxations of forms, paths and saddles in the DFT code, 10 runs (95 to 96 atoms): 195 to 823 s each on 8 vCPUs (AMD EPYC 9755, Intel Xeon).", "r²SCAN single point, with a search for lower electronic states, in the DFT code, 6 runs (95 to 96 atoms): 676 to 1,959 s each on 8 vCPUs (AMD EPYC, AMD EPYC 9755).", "PBEsol single point, with a search for lower electronic states, in the DFT code, 4 runs (95 to 96 atoms): 238 to 548 s each on 8 vCPUs (AMD EPYC, AMD EPYC 9755, Intel Xeon).", "RPBE single point, with a search for lower electronic states, in the DFT code, 4 runs (95 to 96 atoms): 251 to 640 s each on 8 vCPUs (AMD EPYC, AMD EPYC 9755, Intel Xeon)."]}